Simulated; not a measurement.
{"formula": "FrV2SbO8", "space_group": "P-3", "property": "Bader charges", "method": {"name": "r²SCAN, with Bader's analysis of the density", "program": "our DFT code", "known_error": "In our tests on over 100 crystals, our DFT code's and VASP's mean charges of an element differed by 0.01 e in the median, and by about 0.3 e at most, in perchlorates, where our DFT code's match a calculation with all the electrons."}, "notes": ["Sites are numbered by element in the order of the structure's list, and are given only where an element's atoms differ by 0.05 e or more.", "A Bader charge is not an oxidation state: in a salt it's usually smaller, and in an alloy it also counts how the atoms share the space.", "Our own script averages the atoms' charges, and gives any maximum of the density on a bond between two like atoms of a non-metal or metalloid to those atoms.", "The values leave out spin–orbit coupling.", "The remaining notes are on the crystal's structure and ground state.", "Nearly all the compounds of Fr from which the hull is built are copies of like elements' compounds, so a missing competing phase is likelier than usual.", "In our tests on thirteen oxides of pentavalent V, the gap in r²SCAN was from 13% narrower than the measured one to 30% wider, and more often wider."], "structure": {"cell": {"a": 5.362, "c": 8.655}, "sites": [["Fr", "1a", 0, 0, 0], ["V", "2d", "1/3", "2/3", 0.306], ["Sb", "1b", 0, 0, 0.5], ["O", "2d", "1/3", "2/3", 0.1195], ["O", "6g", 0.069, 0.3242, 0.3658]], "relaxed_in": "r²SCAN", "starting_structure": "a guess, made by putting other elements into another crystal's structure, with its cell estimated from like compounds, by learned potentials and a fit to DFT's volumes"}, "values": {"mean_charges_e": {"Fr": 0.94, "V": 2.29, "Sb": 3.2, "O": -1.09}, "charges_of_unlike_sites_e": {"O1": -0.91, "O2": -1.15}, "mean_basin_volumes_Å3": {"Fr": 40.3, "V": 7.8, "Sb": 8.7, "O": 17.4}}, "ground_state": {"method": "r²SCAN", "program": "our DFT code", "energy_above_hull_meV_per_atom": 0, "magnetic_order": "none"}, "notes_on_the_results": {"notes": ["The basins leave out 5% of the cell, where the density is under 0.001 electrons per bohr³."]}, "run_times": {"this_property": ["Our DFT code, r²SCAN single point with Bader charges (12 atoms, 192 k-points): 31 s on 4 vCPUs (Intel Xeon)."]}}